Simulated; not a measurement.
{"reaction": "Al(CH3)3 + BH3 → AlH(CH3)2 + BH2CH3", "what": "Exchange of ligands in the gas: CH3 on Al changes places with H on the B of BH3.", "about": "One reaction of two uncharged molecules in the gas. The first is a precursor for atomic layer or chemical vapour deposition, a fragment of one or the product of its earlier exchanges, and the other a co-reactant, etchant, by-product or radical that it may meet. Such reactions run where doses overlap, and are only analogues of those on a surface. The reaction was listed by rule, so the same pair may react faster in another way, and its molecules may never have been made. Each is taken as a monomer, though some, such as BH3 and many of Al's, dimerise. Formulas show which atoms are joined, and no multiple bonds.", "method": {"program": "PySCF 2.15.1, in Gaussian basis sets with density fitting. Elements beyond Kr have scalar-relativistic core potentials, and lighter ones no relativity.", "search": "The learned potential OrbMol-v2 searched each molecule's shapes, conformers and spins. It sought the path from random guesses with the bonds half made, and by drawing the free molecules together, and followed each saddle down on both sides. Isomers of one complex are taken to interconvert freely.", "structures": "The lowest few forms of each molecule and the lowest path's saddles were relaxed in ωB97X-D3(BJ), in def2-TZVP with def2-SVP on C and H. So were that path's intermediates, and the reactants' complex and the deepest one where the potential binds them by over 34 kJ/mol, in one whole spin. That functional also gave the harmonic vibrations (by finite differences), the dipoles, the Mayer bond orders and the Hirshfeld charges, whose free atoms are spherical, spin-restricted Hartree–Fock ones.", "energies": "Single points on those structures in def2-TZVPD, with no counterpoise correction. ωB97M-V is the main method, and each molecule has the spin that is lowest in it. Open shells are unrestricted, and so is a singlet saddle, pair's complex or molecule with a partly filled d shell, where ωB97X-D3(BJ) finds that lower. Those states were tested for stability only in that functional, from which the others start. The d⁰ molecules of Cr, Ru and Os were tested too, unless a doubt says otherwise, but are taken as open shells only where all four functionals prefer that by 8 kJ/mol or more, since exact exchange favours it. Other singlet molecules are restricted and untested. r²SCAN has no exact exchange, and usually puts barriers too low. Spin–orbit coupling is left out, but for the levels of free O, OH and halogen atoms, which are from separate first-order PBE0 runs in our DFT code.", "CCSD(T)": "On restricted Hartree–Fock orbitals with a frozen core, in def2-TZVPP, plus MP2's change on going to def2-QZVPP. It isn't extrapolated to a complete basis. Transition metals' outer s and p shells, and the d shells of Ga to Br and In to I, are correlated in these valence bases with no counterpoise correction, which overbinds their saddles and complexes (by up to 26 kJ/mol, or 39%, in a few tests in MP2).", "thermal_terms": "Ideal gases at 1 bar, of rigid rotors with unscaled harmonic vibrations, each in one conformer. The entropy of modes under about 100 cm⁻¹ is damped by Grimme's formula. All the methods share these terms.", "rates": "Transition-state theory from the free reactants over each saddle, with Eckart's tunnelling. That is in series with their meeting, as hard spheres 5 Å across, and with the products' parting, by detailed balance with such a meeting (or for a single product, with its falling apart at kT/h). They're forward rates, in the limit of high pressure, with any complex in a steady state. An error of 10 kJ/mol changes one eightfold at 300 °C. The shared entropies' error can be tenfold too, and isn't in the spread."}, "known_errors": ["Against measurements on small molecules, ωB97M-V missed three of our five marks. Its reaction enthalpies are off by 7 kJ/mol on average (8%) in 27 cases with no transition metal, which passed, and by 20 (24%) in 14 with one, which missed. Its 16 rates of abstraction are off threefold on average, which passed. Its 12 other rates are off twentyfold, and their changes between like cases by 106%, which missed. The worst are its only two of transition metals: Ti(NMe2)4 with NH3 is ten million times too slow, for no known reason, and Fe(CO)4 with H2, which changes spin, 20,000 times too fast. Its 20 activation energies are off by 7 kJ/mol (42%), which missed. In that order CCSD(T), which lacks that Ti case, is off by 6%, 16%, elevenfold, eightfold and 21%. Four more cases have no calculated rate. Nearly all the rates are of silanes and germanes, and none is of Mo, W, Ru, Rh or Ir, nor of an exchange between centres, a silylation, an addition to an oxo or a transfer of O.", "In 47 random cases with a rate, most of them small, a separate search from other random starts gave one over ten times higher in 1 (2%), by 300,000 times, and over ten times lower in 2.", "DFT refines only the potential's lowest saddle for a stage, unless that fails. "], "molecules": {"Al(CH3)3": {"spin": "singlet", "reacting_bonds": ["Al–C 1.96 Å, order 1.05"], "dipole_D": 0.01, "symmetry_number": 6}, "BH3": {"spin": "singlet", "reacting_bonds": ["B–H 1.20 Å, order 0.98"], "charges_e": ["B +0.18"], "dipole_D": 0.0, "symmetry_number": 6}, "AlH(CH3)2": {"spin": "singlet", "reacting_bonds": ["Al–H 1.59 Å, order 0.94"], "charges_e": ["Al +0.55"], "dipole_D": 0.75, "symmetry_number": 2}, "BH2CH3": {"spin": "singlet", "reacting_bonds": ["B–C 1.56 Å, order 1.16"], "charges_e": ["B +0.18"], "dipole_D": 0.71, "symmetry_number": 1}}, "reaction_enthalpy_at_298_K_kJ_mol": {"ωB97M-V": -12.3, "PW6B95-D3(BJ)": -13.9, "PBE0-D3(BJ)": -15.1, "r²SCAN-D4": -13.8, "CCSD(T)": -8.9, "range": "6.2 kJ/mol, 48% of their mean size", "signs": "agree"}, "of_which_zero_point_kJ_mol": 2.1, "reaction_entropy_at_298_K_J_mol_K": 23.4, "ωB97M-V_reaction_free_energy_at_1_bar_kJ_mol": {"100 °C": -21.3, "200 °C": -24.0, "300 °C": -26.7, "400 °C": -29.5}, "paths": [{"whole_spin": "singlet", "tries": 64, "path": "The lowest found. A lower one may exist.", "stages": [{"no_barrier": "On the potential the free reactants can fall together into an intermediate with both the old and the new bonds with no barrier. ωB97X-D3(BJ) single points at 24 places on that approach, from +2 to -159 kJ/mol over those molecules in their lowest spins, show none over 4 kJ/mol, though one between two of them wouldn't show, and that functional and basis tend to bind more than ωB97M-V does."}, {"no_barrier": "On the potential the free products can fall together into an intermediate with both the old and the new bonds with no barrier. ωB97X-D3(BJ) single points at 26 places on that approach, from +2 to -147 kJ/mol over those molecules in their lowest spins, show none over 4 kJ/mol, though one between two of them wouldn't show, and that functional and basis tend to bind more than ωB97M-V does."}], "lowest_complexes_found": [{"what": "the products' complex", "enthalpy_over_the_free_reactants_at_298_K_kJ_mol": {"ωB97M-V": -154.0, "PW6B95-D3(BJ)": -165.6, "PBE0-D3(BJ)": -174.1, "r²SCAN-D4": -171.1, "range": "20.1 kJ/mol, 12% of their mean size", "signs": "agree"}, "entropy_at_298_K_J_mol_K": -151.9, "parting": ["Al–C 3.36 Å, order 0.00", "B–H 1.30 Å, order 0.52"], "forming": ["Al–H 1.75 Å, order 0.43", "B–C 1.60 Å, order 1.18"], "other_bonds_between_the_two": ["Al–B 2.19 Å, order 0.34", "Al–H 1.75 Å, order 0.43"], "charge_on_the_first_reactants_atoms_e": 0.15}, {"what": "an intermediate with both the old and the new bonds", "enthalpy_over_the_free_reactants_at_298_K_kJ_mol": {"ωB97M-V": -132.9, "PW6B95-D3(BJ)": -143.8, "PBE0-D3(BJ)": -152.3, "r²SCAN-D4": -150.2, "range": "19.4 kJ/mol, 13% of their mean size", "signs": "agree"}, "entropy_at_298_K_J_mol_K": -154.7, "parting": ["Al–C 2.17 Å, order 0.42", "B–H 1.29 Å, order 0.51"], "forming": ["Al–H 1.73 Å, order 0.44", "B–C 1.69 Å, order 0.83"], "other_bonds_between_the_two": ["Al–B 2.19 Å, order 0.30"], "charge_on_the_first_reactants_atoms_e": 0.23}]}], "rates": {"no_saddle": "The methods enter only by the reaction's free energy, so their agreement says nothing of the rate's error.", "°C": [100, 200, 300, 400], "log10_rate_constant_cm3_per_molecule_and_s": {"hard spheres": [-9.2, -9.1, -9.1, -9.1]}, "ωB97M-V_log10_chance_per_collision": [0.0, 0.0, 0.0, 0.0], "ωB97M-V_limited_at_300_°C_by": "the reactants' meeting, so this is only a ceiling, and the need to line up can make the real rate far lower"}, "doubts": ["Some of these results are doubtful; see the notes after them."], "notes_on_the_results": {"doubts": ["At 100 °C and 1 bar a complex's free energy in ωB97M-V is 76 kJ/mol under both the free reactants' and the products'. So once collisions have cooled it the pair can be held there, and the products may come far more slowly than this rate, which counts only free reactants."]}, "run_times": ["search over shapes, conformers and spins, with the learned potential OrbMol-v2, 4 runs (4 to 13 atoms): 12 to 26 s each on 4 vCPUs (AMD EPYC, Intel Xeon).", "ωB97X-D3(BJ) relaxations and vibrations, and single points in four functionals, in PySCF, 4 runs (4 to 13 atoms): 14 to 320 s each on 4 vCPUs (AMD EPYC, Intel Xeon).", "search for a reaction's path, with the learned potential OrbMol-v2 (17 atoms): 376 s on 16 vCPUs (AMD EPYC).", "ωB97X-D3(BJ) single points along a path, in PySCF, 2 runs (17 atoms): 112 to 312 s each on 8 vCPUs (AMD EPYC).", "ωB97X-D3(BJ) relaxation of a complex, its vibrations, and single points in four functionals, in PySCF, 2 runs (17 atoms): 321 to 411 s each on 8 vCPUs (AMD EPYC).", "CCSD(T) in a triple-zeta basis, and MP2 in that and a quadruple-zeta one, in PySCF (13 atoms): 398 s on 8 vCPUs (AMD EPYC).", "CCSD(T) in a triple-zeta basis, and MP2 in that and a quadruple-zeta one, in PySCF, 3 runs (4 to 10 atoms): 5 to 158 s each on 4 vCPUs (AMD EPYC)."]}